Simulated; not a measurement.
{"property": "nucleation of a metal on a surface: a small cluster, flat against heaped", "metal": "W", "atoms": 4, "substrate": "bare rutile TiO₂(110)", "series": ["W clusters on bare rutile TiO₂(110), by the number of atoms", "Clusters of 4 atoms on bare rutile TiO₂(110), by the metal", "Clusters of 4 W atoms, by the substrate"], "slab": "The slab was cut from the bulk crystal, with 3 trilayers, of which the lowest is held. Its back has split water, which stands in for the crystal below. Its cell has 126 atoms. Binding on this face swings with the number of layers. The slab's highest filled level lies in its lower half, about 0.3 eV inside the upper half's gap.", "method": "Plane-wave PAW DFT, with a dipole correction, a 2×2 k-mesh and 0.03 eV of Gaussian smearing, from which the energies are extrapolated to none. r²SCAN+rVV10 (cutoff 570 eV) chose the structures. PBEsol (510 eV) and rev-vdW-DF2 (510 eV) relaxed those again wherever they give a value, with no wider search. All are on r²SCAN+rVV10's lattice. HSE06+D3(BJ) (510 eV) gives single points on r²SCAN+rVV10's structures. In the DFT code each final energy had a search for lower electronic states with collinear spins, which doesn't try every magnetic order. There is no spin–orbit, zero-point or thermal term, and no vibrations were calculated. The free atom is in each method's lowest state, which needn't be the real atom's.", "search": "The learned potentials PET-MAD-S v1.6.0 and PET-OMat-S v1.0.0 (with D3) and a third one relaxed 450 random, grown and altered starts, and any that split or came within 4.3 Å of its periodic image was dropped. r²SCAN+rVV10 at 450 eV on a 1×1 k-mesh shifted off Γ began to relax 21 of their low structures, and went on with 8, of which 3 had the full settings. A potential also chose some of the relaxations' steps, but every structure here ends on DFT's own forces (at most 0.06 eV/Å, or 0.08 in the other relaxed methods).", "definitions": "A cluster is heaped if an atom sits on top of others, or stands over 1.2 Å above one and clearly further from the slab, so an upright one counts. Any other is called flat, and can be tilted, puckered or even three-dimensional. Either may be a saddle. One under which a bond of the slab has parted counts apart, as reacted. Reactions, alloying and defects weren't searched for. But for their difference, the energies are of the lower of flat and heaped, and a positive binding is a gain.", "known_errors": "This method missed our own marks against measurements. In r²SCAN+rVV10, dimers' binding on metals had a median error of 47% (0.09 eV; always guessing the measured median gives 34%), too strong in 6 of 14, with the right sign in 10 of 11 changes over 0.1 eV. Lone atoms' binding, nearly all on metals, had a median error of 26% (0.53 eV; always guessing the measured median gives 15%), too strong in 21 of 26, with the right sign in 48 of 62 changes over 0.1 eV. Whether the flat cluster of six is the lower gave the observed wetting in 50 of 59 pairs, and wrongly said 'wets' in 9 and 'does not wet' in 0, while guessing that metals alone are wetted gets 50. No nitride, silica or passivated face was among these. A search of twice the effort from another seed, on 25 random pairs of this sort, ended over 0.1 eV lower for 8 of 129 structures and as much higher for 1 (by at most 1.2 eV, or 11% of that one's binding against free atoms). It found 6 forms that the first hadn't, and missed 3. With a denser mesh (and a metal one layer thicker) or a wider sheet, the binding per atom of 12 clusters of four against free atoms moved by at most 0.09 eV (2%). Heaped less flat moved by at most 0.11 eV (10% of its mean size), but for one case whose new search missed the lowest heap, by 2.0 eV.", "doubts": ["Some of these results are doubtful; see the notes after them."], "energies_eV": {"heaped less flat, for the whole cluster (positive if flat is lower)": {"r²SCAN+rVV10": 0.34, "PBEsol": 0.29, "rev-vdW-DF2": 0.01, "HSE06+D3(BJ)": 0.3}, "binding per atom, against lone adatoms": {"r²SCAN+rVV10": 1.61, "PBEsol": 1.79, "rev-vdW-DF2": 1.58, "HSE06+D3(BJ)": 2.0}, "binding of the last atom, against a lone adatom": {"r²SCAN+rVV10": 2.97, "PBEsol": 3.13, "rev-vdW-DF2": 2.61}, "energy per atom over the bulk metal": {"r²SCAN+rVV10": 2.82, "PBEsol": 2.72, "rev-vdW-DF2": 2.65}, "binding per atom, against free atoms": {"r²SCAN+rVV10": 5.53, "PBEsol": 6.43, "rev-vdW-DF2": 6.08, "HSE06+D3(BJ)": 5.29}, "binding against two clusters, of 2 and 2 atoms": {"r²SCAN+rVV10": 3.08, "PBEsol": 3.29, "rev-vdW-DF2": 3.16, "HSE06+D3(BJ)": 2.66}}, "agreement_on_the_sign": {"heaped less flat, for the whole cluster (positive if flat is lower)": "too close to tell, as a value is within 0.05 eV of zero", "binding per atom, against lone adatoms": "all 4 methods agree"}, "structures_in_r²SCAN+rVV10": {"surface_cell_ang": [[10.97, 0.0], [3.31, 10.46]], "flat": {"shape": "planar", "raised_atoms": 0, "distances_between_neighbours_ang": [2.42, 2.42, 2.54, 2.55, 2.93], "each_atom's_nearest_in_the_slab_ang": ["O 2.03", "O 1.99, O 2.19, O 2.24", "O 2.03", "O 1.99, O 2.19, O 2.26"], "heights_over_the_clean_slab's_highest_atom_but_H_ang": [0.75, 0.58, 0.77, 0.58], "largest_move_of_a_slab_atom_but_H_ang": 0.42, "bader_charge_e": 2.66, "atoms'_Hirshfeld_moments_muB": [0.5, 0.5, 0.5, 0.5], "moment_of_the_cell_muB": 3.5, "work_function_eV": 4.37, "binding_within_the_cluster_lifted_off_and_frozen_eV": 12.12, "binding_of_that_frozen_cluster_to_the_slab_eV": 10.0, "distance_to_its_periodic_image_ang": 7.0, "atoms_from_its_middle_ang": ["W -1.46 0.17 0.08", "W 0.34 1.97 -0.09", "W 1.45 -0.17 0.10", "W -0.34 -1.97 -0.09"], "nearest_slab_atoms_ang": ["O 0.43 1.94 -2.08", "O -0.41 -1.95 -2.08", "O -2.02 0.11 -1.87", "O 2.04 -0.12 -1.85", "O 0.54 4.09 -0.61", "O -0.56 -4.09 -0.60", "O -1.75 2.48 -0.70", "O 1.78 -2.50 -0.70", "Ti 0.01 0.00 -2.00", "Ti -0.82 3.60 -2.11", "Ti 0.83 -3.60 -2.11", "O -4.16 0.78 -0.60", "Ti -2.45 -1.83 -2.01", "Ti 2.49 1.83 -2.01", "O 4.19 -0.82 -0.59", "Ti -3.19 1.79 -1.83", "Ti 3.21 -1.81 -1.81"]}, "heaped": {"shape": "three-dimensional", "raised_atoms": 1, "distances_between_neighbours_ang": [2.34, 2.36, 2.48, 2.54, 2.71, 2.9], "each_atom's_nearest_in_the_slab_ang": ["O 2.10, O 2.17, O 2.27", "O 2.01, O 2.09", "Ti 4.05", "O 2.07, O 2.23"], "heights_over_the_clean_slab's_highest_atom_but_H_ang": [0.65, 0.66, 2.61, 0.97], "largest_move_of_a_slab_atom_but_H_ang": 0.42, "bader_charge_e": 2.29, "atoms'_Hirshfeld_moments_muB": [0.0, 0.0, 0.0, 0.0], "moment_of_the_cell_muB": -1.5, "work_function_eV": 3.81, "binding_within_the_cluster_lifted_off_and_frozen_eV": 12.33, "binding_of_that_frozen_cluster_to_the_slab_eV": 9.44, "distance_to_its_periodic_image_ang": 8.3, "atoms_from_its_middle_ang": ["W -1.11 1.14 -0.57", "W -0.16 -1.40 -0.56", "W -0.34 0.12 1.39", "W 1.60 0.15 -0.25"], "nearest_slab_atoms_ang": ["O 0.20 -3.29 -1.14", "O 2.47 -1.49 -1.19", "O 0.17 -1.16 -2.61", "O -1.05 3.14 -1.21", "O -1.30 1.00 -2.73", "O 2.76 0.87 -2.03", "O -3.25 1.58 -1.19", "Ti 0.68 0.86 -2.46", "Ti -1.84 -0.87 -2.72", "Ti -2.45 2.71 -2.67", "O -2.14 -2.76 -2.32", "Ti 1.54 -2.70 -2.66", "Ti 3.96 -0.83 -2.28"]}}, "states_in_HSE06+D3(BJ)": {"flat": {"moment_of_the_cell_muB": 3.5, "work_function_eV": 4.04}, "heaped": {"moment_of_the_cell_muB": -1.5, "work_function_eV": 3.42}, "clean slab": {"band_edges_from_the_vacuum_on_a_2x2_mesh_through_Gamma_eV": [-8.27, -4.88]}, "D3's_part_of_heaped_less_flat_which_can_jump_with_coordination_eV": 0.31}, "lone_adatom": {"binding_against_the_free_atom_eV": {"r²SCAN+rVV10": 3.92, "PBEsol": 4.64, "rev-vdW-DF2": 4.5, "HSE06+D3(BJ)": 3.29}, "in_r²SCAN+rVV10": {"each_atom's_nearest_in_the_slab_ang": ["O 1.80, O 1.82"], "heights_over_the_clean_slab's_highest_atom_but_H_ang": [0.9], "largest_move_of_a_slab_atom_but_H_ang": 0.57, "bader_charge_e": 1.41, "atoms'_Hirshfeld_moments_muB": [2.0], "moment_of_the_cell_muB": 2.5, "work_function_eV": 4.56}}, "free_atom's_unpaired_electrons": {"r²SCAN+rVV10": 6.0, "PBEsol": 6.0, "rev-vdW-DF2": 6.0, "HSE06+D3(BJ)": 6.0}, "bulk_metal_cohesive_energy_eV": {"r²SCAN+rVV10": 8.35, "PBEsol": 9.14, "rev-vdW-DF2": 8.73}, "clean_slab_in_r²SCAN+rVV10": {"band_edges_from_the_vacuum_on_a_2x2_mesh_through_Gamma_eV": [-7.53, -5.3]}, "other_runs": "Those of the lone adatom, the clean slab and the other references are in this pair's record of two atoms, and each smaller cluster's in its own.", "notes_on_the_results": {"doubts": ["With 1, 2 and 3 W a reacted structure lies lower in r²SCAN+rVV10, so the intact ones that the energies use are only metastable.", "The program questioned the state or energy of the lone adatom in HSE06+D3(BJ) (changed_filling, excitonic_instability), the flat cluster in HSE06+D3(BJ) (excitonic_instability) and the heaped cluster in HSE06+D3(BJ) (dispersion_reference_change, excitonic_instability)."]}, "run_times": ["relaxations with a learned potential, and not DFT, 5 runs (130 atoms): 1 to 33 s each on one shared H100.", "search for a cluster's structures on the learned potential PET-MAD-S v1.6.0 (130 atoms): 954 s on 8 vCPUs (AMD EPYC).", "search for a cluster's structures on the learned potential PET-OMat-S v1.0.0 (130 atoms): 885 s on 8 vCPUs (AMD EPYC).", "r²SCAN+rVV10 points of a first look at a cluster, in the DFT code, 7 runs (130 atoms): 318 to 2,038 s each on 8 vCPUs (AMD EPYC, AMD EPYC 9755, Intel Xeon).", "r²SCAN+rVV10 points of a first look at a cluster (first steps chosen on PET-OMat-S v1.0.0, corrected to them), in the DFT code, 9 runs (130 atoms): 458 to 906 s each on 8 vCPUs (AMD EPYC, AMD EPYC 9755, Intel Xeon).", "r²SCAN+rVV10 points of a first look at a cluster (first steps chosen on PET-MAD-S v1.6.0, corrected to them), in the DFT code, 5 runs (130 atoms): 431 to 1,250 s each on 8 vCPUs (AMD EPYC, AMD EPYC 9755, Intel Xeon).", "r²SCAN+rVV10 points that relax a cluster (first steps chosen on PET-MAD-S v1.6.0, corrected to them), in the DFT code, 3 runs (130 atoms): 773 to 1,469 s each on 8 vCPUs (AMD EPYC, Intel Xeon).", "r²SCAN+rVV10 points that relax a cluster, in the DFT code, 3 runs (130 atoms): 802 to 1,669 s each on 8 vCPUs (AMD EPYC, Intel Xeon).", "r²SCAN+rVV10 points that relax a cluster (first steps chosen on PET-OMat-S v1.0.0, corrected to them), in the DFT code, 2 runs (130 atoms): 600 to 1,411 s each on 8 vCPUs (Intel Xeon).", "r²SCAN+rVV10 points that relax a cluster, with the search for lower states, in the DFT code, 2 runs (130 atoms): 1,167 to 2,393 s each on 16 vCPUs (AMD EPYC, Intel Xeon).", "r²SCAN+rVV10 points that relax a cluster, with the search for lower states (first steps chosen on PET-MAD-S v1.6.0, corrected to them), in the DFT code (130 atoms): 1,768 s on 16 vCPUs (Intel Xeon).", "PBEsol points that relax a cluster, with the search for lower states, in the DFT code (130 atoms): 1,728 s on 16 vCPUs (Intel Xeon).", "rev-vdW-DF2 points that relax a cluster, with the search for lower states, in the DFT code (130 atoms): 745 s on 16 vCPUs (AMD EPYC).", "HSE06+D3(BJ) single point of a cluster on its slab, with the search for lower states, in the DFT code, 2 runs (130 atoms): 3,070 to 3,207 s each on 32 vCPUs (AMD EPYC, Intel Xeon).", "r²SCAN+rVV10 single points of a cluster lifted off its slab, with the search for lower states, in the DFT code, 2 runs (4 atoms): 887 to 1,318 s each on 8 vCPUs (Intel Xeon).", "PBEsol points that relax a cluster, with the search for lower states (first steps chosen on PET-MAD-S v1.6.0, corrected to them), in the DFT code (130 atoms): 753 s on 16 vCPUs (Intel Xeon).", "rev-vdW-DF2 points that relax a cluster, with the search for lower states (first steps chosen on PET-MAD-S v1.6.0, corrected to them), in the DFT code (130 atoms): 932 s on 16 vCPUs (Intel Xeon)."]}